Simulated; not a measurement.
{"film": "amorphous In–Ga–Zn oxide (In:Ga:Zn = 1:1:2)", "defect": "an oxygen vacancy", "series": "Oxygen vacancies in amorphous In–Ga–Zn oxide (In:Ga:Zn = 1:1:2), from site to site", "method": "Plane-wave PAW DFT in our DFT code, at the one k-point (¼, ¼, ¼) and at the film's own fixed lattice. r²SCAN found the structures, with the middle of a smooth cutoff at 330 eV in the searches and then at 540 eV. HSE06, DD-PBE0 and HISS are single points at those structures, at 510 eV. DD-PBE0 has 1/ε∞ = 0.28 of exact exchange, by the film's calculated ε∞, and HISS is a double range-separated hybrid. An even number of electrons was relaxed without spin, and then tested for a lower magnetic state in r²SCAN, but in the hybrids only at saddles with a narrow gap. \"HSE06, relaxed\" is no single point, but has each structure converged again in HSE06. At each charge DFT relaxed starting structures about the site, and for a full shell that stayed there a learned potential proposed more. The lowest form at the site was taken, which needn't be the lowest in the cell. Where hops were searched, it then settled, step by step, into any lower minimum that it reaches with its electrons kept, either over less than 0.2 eV or, if that minimum is no hop away, by a way no higher than its lowest hop. Values are for the settled form unless they say otherwise. A vacancy lies at that O site of the perfect film which is left over when all O are matched to those by the least movement, so it can move while trapped electrons stay on some of the same metals. An ionised one often settles at another site, and its main level then includes that move. Annealing, which wasn't done, would let an ionised one find lower sites and the glass close up further about it, and so raise its levels. A hop moves an O or H by over 1.5 Å to another site, or changes what an H is bonded to. It keeps any trapped electrons at every minimum and saddle on its way, and in r²SCAN has a barrier back of at least 0.15 eV. Its barrier is r²SCAN's highest saddle over the start, with no zero-point energy or correction for images. Where it has several, those within 0.1 eV of that one were tested too, and some lower ones, as where its prefactor is large. Its rate adds the waiting time over any of them that lengthens the wait by a quarter or more in some method. An untested one may still be the slowest. A rate is along that one way, and counts no time in any minimum but the start. A hop's end may fall further. A single hop may be undone, so these aren't the activation energies of diffusion. Climbing-image nudged elastic bands (NEBs) ran towards the likeliest neighbouring minima. A saddle was sought at each hump, and any that converged was relaxed down both sides, until saddles, or NEBs with no hump, joined the two ends, or a few rounds had run. The lowest hops found are given, with each sort of end in turn. Rates are from harmonic transition-state theory with quantum modes and no thermal expansion, times Skodje and Truhlar's tunnelling factor for a parabolic barrier. A prefactor is one saddle's rate divided by exp(−barrier/kT), so it includes the zero-point energy, which the barrier leaves out. Every method's rate has r²SCAN's prefactor, in which any other mode within 15 cm⁻¹ of zero counts as 15. The modes are the whole cell's, at the lower cutoff. Structures and charges are r²SCAN's. In, Ga and Zn count as bonded to O within 2.65, 2.35 and 2.5 Å, and to H within 2.45, 2.2 and 2.25. A bond to O is broken or made if it passes that by 0.15 Å on both sides. Coordinates are in Å from the O, the vacant site, the H or the middle of two H.", "film's_making": "The film is modelled by 8 cubic, periodic and stoichiometric cells of 162 atoms, with no surface and no hydrogen of their own. A learned potential cooled each from a melt, at 30 K/ps from 1,900 to 700 K, at no pressure. Most compositions were cooled more slowly, but those like this one then tend to crystallise. r²SCAN relaxed the cells to zero pressure, though a cube keeps a shear stress of about 1 GPa, and aged them: it put a vacancy (neutral, and +2) or a proton at each O, or a hydride beside each metal atom, relaxed, undid that and relaxed again, and kept any form that was over 0.04 eV lower with no O–O or metal–metal bond. A wider search can still find lower ones. A sputtered or ALD film isn't made so, and its structure may differ.", "known_errors": "At 34 sites r²SCAN's search was repeated with twice the effort and another seed. Of their 50 lowest barriers, 37 stayed within 0.05 eV. The rest moved by a median of 24%, and three several-fold, mostly as the defect began in another form. At the full cutoff and with opposite finite differences, 12 hops' r²SCAN prefactors moved by 0.08 of a decade (root mean square; 20%), but the harmonic approximation itself wasn't tested. Converged again in cells eight times as large, in r²SCAN at the lower cutoff, 61 barriers moved by 0.10 eV (root mean square; 12% of their mean), and most where the defect rearranges the film widely. Nine more had saddles whose filled level lay over r²SCAN's conduction edge or within 0.3 eV of it, and at least four of those ionised. Even with their electrons kept at the defect, the nine fell by 25% on average (17% in HSE06 at those structures), and two by over 75%. At the same structures, 31 r²SCAN barriers differed in VASP by 0.05 eV (root mean square; 6%). Against the RPA at the same structures, 36 barriers of defects with H were on average 12% lower in r²SCAN, and 7 to 8% in HSE06 and DD-PBE0, while HISS's scattered by 12%. For 24 of bare vacancies, the root mean square difference was 5% in HSE06 and DD-PBE0, 10% in r²SCAN and 14% in HISS. ", "lab_check": "We found no measured barrier or rate that is known to be this defect's, so these values are unchecked. Models of films' anneals and transistors' drift that were built on like calculations have missed their tests against measurements.", "cell": {"atoms": "In18 Ga18 Zn36 O90", "side_Å": 12.79, "film's_density_g/cm³": 5.67}, "site": "cell 2, site 115 (InGaZn2), an O that was chosen at random, apart from its cell's others", "charges": [{"charge": "+2", "start": {"vacant_O_site_in_the_perfect_film": {"its_metals_(and_how_many_O_each_has)": "Ga at 1.92 Å (4 O), Zn at 1.94 Å (4 O), Zn at 2.03 Å (4 O), In at 2.20 Å (6 O)", "Bader_charge_e": -1.3, "electron's_potential_energy_over_the_mean_at_O_eV": -0.21}}, "search": "13 relaxations at neighbouring places, 34 NEBs and 28 saddles", "hops": [{"hop": "the vacancy moves", "saddles_on_the_way": 3, "at_the_highest": "a rearrangement on the way", "film's_change": {"furthest_move": "O by 2.43 Å", "move_over_0.5_Å": "2 O, 7 Zn and 1 Ga", "bonds_broken": "2 In–O, 1 Ga–O and 7 Zn–O", "bonds_made": "1 In–O, 1 Ga–O and 9 Zn–O"}, "saddle": {"its_unstable_mode_moves_most": "Zn", "moving_O's_metals": "Ga at 1.86 Å (4 O), Zn at 2.10 Å (4 O), In at 2.23 Å (5 O), Zn at 2.34 Å (4 O)", "atoms_within_3.5_Å_of_the_moving_O_xyz": "O 0.00 0.00 0.00; Ga -1.45 -0.96 -0.65; Zn 1.58 -1.34 -0.33; In -0.10 1.60 -1.55; Zn 0.01 0.63 2.25; O 1.00 -2.32 1.25; O -1.65 0.05 -2.39; O -1.42 2.52 -0.17; O -3.02 -0.26 0.03; O 1.66 2.45 -0.78; O -1.33 -2.74 -0.43; Zn -2.72 1.52 0.70; O 3.25 -0.49 -0.06; O 0.43 2.54 2.32", "imaginary_wavenumber_cm⁻¹": 92}, "end": {"metals_about_the_emptied_site": "InGaZn2"}, "end_over_the_start_eV": {"r²SCAN": -0.47, "HSE06": -0.48, "DD-PBE0": -0.5, "HISS": -0.47, "HSE06, relaxed": -0.48}, "barrier_eV": {"r²SCAN": 1.26, "HSE06": 1.31, "DD-PBE0": 1.34, "HISS": 1.49, "HSE06, relaxed": 1.3}, "barrier's_range_across_methods": {"eV": 0.23, "percent_of_their_mean": 17}, "zero-point_change_eV": -0.06, "rates": {"100 °C": {"prefactor_THz": 770.0, "log10_of_the_rate_per_second": {"r²SCAN": -2.2, "HSE06": -2.8, "DD-PBE0": -3.2, "HISS": -5.3, "HSE06, relaxed": -2.7}, "range_in_decades": 3.1}, "250 °C": {"prefactor_THz": 660.0, "log10_of_the_rate_per_second": {"r²SCAN": 2.7, "HSE06": 2.2, "DD-PBE0": 1.9, "HISS": 0.4, "HSE06, relaxed": 2.3}, "range_in_decades": 2.2}, "400 °C": {"prefactor_THz": 620.0, "log10_of_the_rate_per_second": {"r²SCAN": 5.3, "HSE06": 5.0, "DD-PBE0": 4.8, "HISS": 3.6, "HSE06, relaxed": 5.0}, "range_in_decades": 1.7}}}, {"hop": "the vacancy moves", "saddles_on_the_way": 1, "film's_change": {"furthest_move": "O by 2.83 Å", "move_over_0.5_Å": "5 O, 4 Zn and 1 Ga", "bonds_broken": "3 In–O, 1 Ga–O and 6 Zn–O", "bonds_made": "2 In–O, 1 Ga–O and 8 Zn–O"}, "saddle": {"its_unstable_mode_moves_most": "O", "moving_O's_metals": "Ga at 1.82 Å (4 O), Zn at 1.92 Å (4 O), Zn at 2.40 Å (4 O), In at 2.61 Å (6 O)", "atoms_within_3.5_Å_of_the_moving_O_xyz": "O 0.00 0.00 0.00; Ga -1.02 -1.19 -0.94; Zn 0.35 0.39 1.85; Zn -2.08 1.15 0.30; In 0.21 1.54 -2.10; O -1.08 2.40 -0.69; O -2.69 -0.55 -0.44; O -1.13 -0.17 -2.71; O 1.44 -2.49 0.81; Zn 2.30 -1.98 -0.80; O 0.91 2.30 1.93; O 2.03 2.14 -1.22; O -0.86 -2.97 -0.82", "imaginary_wavenumber_cm⁻¹": 78}, "end": {"metals_about_the_emptied_site": "InGaZn"}, "end_over_the_start_eV": {"r²SCAN": 0.07, "HSE06": 0.08, "DD-PBE0": 0.08, "HISS": 0.17, "HSE06, relaxed": 0.07}, "barrier_eV": {"r²SCAN": 1.39, "HSE06": 1.41, "DD-PBE0": 1.42, "HISS": 1.52, "HSE06, relaxed": 1.41}, "barrier's_range_across_methods": {"eV": 0.13, "percent_of_their_mean": 9}, "zero-point_change_eV": -0.04, "rates": {"100 °C": {"prefactor_THz": 89.0, "log10_of_the_rate_per_second": {"r²SCAN": -4.8, "HSE06": -5.1, "DD-PBE0": -5.3, "HISS": -6.6, "HSE06, relaxed": -5.1}, "range_in_decades": 1.8}, "250 °C": {"prefactor_THz": 82.0, "log10_of_the_rate_per_second": {"r²SCAN": 0.5, "HSE06": 0.3, "DD-PBE0": 0.2, "HISS": -0.7, "HSE06, relaxed": 0.3}, "range_in_decades": 1.3}, "400 °C": {"prefactor_THz": 79.0, "log10_of_the_rate_per_second": {"r²SCAN": 3.5, "HSE06": 3.4, "DD-PBE0": 3.2, "HISS": 2.5, "HSE06, relaxed": 3.3}, "range_in_decades": 1.0}}}, {"hop": "the vacancy moves", "saddles_on_the_way": 2, "film's_change": {"furthest_move": "O by 2.45 Å", "move_over_0.5_Å": "5 O and 3 Zn", "bonds_broken": "1 In–O and 5 Zn–O", "bonds_made": "1 In–O and 7 Zn–O"}, "saddle": {"its_unstable_mode_moves_most": "O", "moving_O's_metals": "Zn at 2.07 Å (4 O), In at 2.11 Å (5 O), In at 2.22 Å (5 O)", "atoms_within_3.5_Å_of_the_moving_O_xyz": "O 0.00 0.00 0.00; Zn 0.84 0.51 -1.81; In -1.25 -1.70 -0.13; In -1.31 1.10 1.42; Zn 1.70 -0.59 2.04; O -2.54 -0.46 0.93; O 2.61 -0.07 -1.19; O -1.48 2.57 -0.02; O 1.98 -2.22 0.82; O 1.29 2.46 -1.59; Ga 2.58 -1.85 -0.95; O -0.43 -3.24 -1.13", "imaginary_wavenumber_cm⁻¹": 88}, "end": {"metals_about_the_emptied_site": "In2Zn2"}, "end_over_the_start_eV": {"r²SCAN": 0.35, "HSE06": 0.32, "DD-PBE0": 0.31, "HISS": 0.29, "HSE06, relaxed": 0.32}, "barrier_eV": {"r²SCAN": 1.46, "HSE06": 1.51, "DD-PBE0": 1.53, "HISS": 1.64, "HSE06, relaxed": 1.51}, "barrier's_range_across_methods": {"eV": 0.18, "percent_of_their_mean": 12}, "zero-point_change_eV": -0.06, "rates": {"100 °C": {"prefactor_THz": 1900.0, "log10_of_the_rate_per_second": {"r²SCAN": -4.4, "HSE06": -5.2, "DD-PBE0": -5.4, "HISS": -6.8, "HSE06, relaxed": -5.1}, "range_in_decades": 2.4}, "250 °C": {"prefactor_THz": 1700.0, "log10_of_the_rate_per_second": {"r²SCAN": 1.2, "HSE06": 0.7, "DD-PBE0": 0.5, "HISS": -0.5, "HSE06, relaxed": 0.7}, "range_in_decades": 1.7}, "400 °C": {"prefactor_THz": 1700.0, "log10_of_the_rate_per_second": {"r²SCAN": 4.3, "HSE06": 3.9, "DD-PBE0": 3.8, "HISS": 3.0, "HSE06, relaxed": 3.9}, "range_in_decades": 1.3}}, "notes": ["Its prefactor is unusually large, as the modes are much softer at the saddle. The harmonic rate may be too high, or another of its saddles may limit it."]}]}, {"charge": "0", "start": {"vacant_O_site_in_the_perfect_film": {"its_metals_(and_how_many_O_each_has)": "Ga at 1.92 Å (4 O), Zn at 1.94 Å (4 O), Zn at 2.03 Å (4 O), In at 2.20 Å (6 O)", "Bader_charge_e": -1.3, "electron's_potential_energy_over_the_mean_at_O_eV": -0.21}, "trapped_electrons": {"of_the_highest_filled_level": "Zn with 3 O has 20% (and gains 0.62 e), Zn with 3 O has 15% (and gains 0.33 e), In with 5 O has 7% (and gains 0.26 e)", "closest_of_those_metals": "Zn–Zn at 2.40 Å, against 3.12 in the perfect film"}}, "search": "14 relaxations at neighbouring places, 17 NEBs and 14 saddles", "ionising": "It can give electrons to the conduction band. In r²SCAN the lowest such way found has its top 0.49 eV over the start. That is only an upper bound, and has no rate, since the band lies well over its true edge at this k-point. That way is lower than any hop that was found at this charge, so in r²SCAN it would probably ionise first.", "hops": [{"hop": "the vacancy moves", "saddles_on_the_way": 2, "film's_change": {"furthest_move": "O by 2.32 Å", "move_over_0.5_Å": "4 O and 2 Zn", "bonds_broken": "2 In–O and 1 Zn–O", "bonds_made": "1 In–O, 2 Ga–O and 4 Zn–O"}, "saddle": {"its_unstable_mode_moves_most": "O", "moving_O's_metals": "Zn at 1.87 Å (3 O), Zn at 2.09 Å (4 O), In at 2.27 Å (5 O), In at 2.49 Å (4 O)", "atoms_within_3.5_Å_of_the_moving_O_xyz": "O 0.00 0.00 0.00; Zn -1.56 -0.99 0.25; Zn 0.90 -0.92 1.65; In -0.37 2.15 -0.63; In 1.09 -0.25 -2.23; O 1.82 0.87 1.89; O 1.21 -2.23 -1.62; Ga 0.24 1.71 2.58; O -0.61 2.77 1.37; O -1.88 -2.42 -0.94; O 2.90 0.48 -1.47; O -3.25 -0.33 0.82; O -1.17 0.65 3.13", "imaginary_wavenumber_cm⁻¹": 134}, "end": {"trapped_electrons": {"of_the_highest_filled_level": "In with 3 O has 18% (and gains 0.65 e), In with 4 O has 17% (and gains 0.55 e)", "closest_of_those_metals": "In–In at 2.93 Å, against 3.70 in the perfect film"}, "metals_about_the_emptied_site": "In2Zn"}, "end_over_the_start_eV": {"r²SCAN": 1.01, "HSE06": 0.95, "DD-PBE0": 0.93, "HISS": 0.92, "HSE06, relaxed": 0.95}, "barrier_eV": {"r²SCAN": 1.47, "HSE06": 1.59, "DD-PBE0": 1.67, "HISS": 1.85, "HSE06, relaxed": 1.6}, "barrier's_range_across_methods": {"eV": 0.39, "percent_of_their_mean": 24}, "zero-point_change_eV": -0.03, "rates": {"100 °C": {"prefactor_THz": 92.0, "log10_of_the_rate_per_second": {"HSE06": -7.5, "DD-PBE0": -8.6, "HISS": -11.1, "HSE06, relaxed": -7.6}, "range_in_decades": 3.6}, "250 °C": {"prefactor_THz": 92.0, "log10_of_the_rate_per_second": {"HSE06": -1.3, "DD-PBE0": -2.1, "HISS": -3.9, "HSE06, relaxed": -1.4}, "range_in_decades": 2.6}, "400 °C": {"prefactor_THz": 92.0, "log10_of_the_rate_per_second": {"HSE06": 2.1, "DD-PBE0": 1.5, "HISS": 0.1, "HSE06, relaxed": 2.0}, "range_in_decades": 2.0}}, "notes": ["At the saddle, in r²SCAN, the highest filled level lies over the conduction edge or within 0.3 eV of it, so in a larger cell the band may take its electrons."]}]}], "note_on_the_runs": "A run of rough relaxations has up to four, with the time of all and the steps of the longest.", "run_times": ["rough r²SCAN relaxations of a search, in our DFT code, 8 runs (161 atoms): 125 to 334 s each on 8 vCPUs (AMD EPYC).", "rough r²SCAN bands, with their saddles and descents, in our DFT code, 51 runs (161 atoms): 105 to 1,847 s each on 8 vCPUs (AMD EPYC, Intel Xeon).", "r²SCAN saddle search and single point, in our DFT code, 5 runs (161 atoms): 212 to 511 s each on 8 vCPUs (AMD EPYC).", "single points in HSE06, DD-PBE0, HISS, with the search for lower states, in our DFT code, 8 runs (161 atoms): 36 to 155 s each on one H200.", "HSE06 saddle search and single point, in our DFT code, 4 runs (161 atoms): 27 to 36 s each on one H200.", "r²SCAN relaxation and single point, in our DFT code, 4 runs (161 atoms): 152 to 294 s each on 8 vCPUs (AMD EPYC).", "HSE06 relaxation and single point, in our DFT code, 4 runs (161 atoms): 19 to 30 s each on one H200.", "the whole cell's rough r²SCAN force constants, by finite differences, in our DFT code, 6 runs (161 atoms): 149 to 189 s each on one H200.", "the whole cell's rough r²SCAN force constants, by finite differences, in our DFT code (161 atoms): 178 s on one H100.", "single points in r²SCAN, HSE06, DD-PBE0, HISS, with the search for lower states, in our DFT code, 2 runs (161 atoms): 42 to 44 s each on one H100."]}